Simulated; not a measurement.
{"property": "segregation of a dopant, solute or vacancy to a planar fault", "host": "Nb", "host_structure": "bcc", "fault": "top of the slip by 1/2[1 -1 1] on (1 1 0)", "guest": "Co on a site of Nb", "series": ["Guests on sites of Nb at the top of the slip by 1/2[1 -1 1] on (1 1 0) in bcc Nb"], "definition": "A segregation energy is that of the cell with the guest at a site, less that with it at the reference, 10.6 Å from the fault's middle. A negative one means that the fault binds the guest. The crystal has slipped by 0.50 of the vector, where its energy is highest, so a negative one lowers the barrier to slip.", "method": "r²SCAN, with plane waves and PAW, in a fixed periodic cell of 108 sites, in which the faults lie 21 Å apart and the guest 9.3 Å from its images. The learned potential PET-MAD, which knows no charge, relaxed 15 starts, with the guest or its neighbours pushed off each site. r²SCAN relaxed every atom, from each ideal site, keeping each start's symmetry, with each atomic plane's centre held sideways. The plane waves faded out smoothly about a cutoff of 510 eV, with Gaussian smearing of 0.2 eV, and energies are taken to zero width. It was relaxed on 4×3×1 k-points, and its energy is on 7×6×2 (generalised). The DFT code's search for lower electronic states ran on each final structure, on the coarser mesh, and included magnetic ones. PBEsol and RPBE repeated the main sites as single points on r²SCAN's structures, at 390 and 390 eV. The structures were scaled by 0.991 for PBEsol and 1.008 for RPBE, which brings the pure host to that functional's own volume. There is no spin–orbit coupling, and no vibration or temperature. Neighbours are listed out to 3.49 Å, or to 1.22 times the nearest one's distance if that is more.", "known_errors": "These segregation energies haven't been checked against measurements. Wider or longer cells, or denser k-meshes, moved the energies of ten substitutional solutes in nonmagnetic elemental metals by 0.005 eV (5%) on average, and at most by 0.02. Larger cells weren't tried in compounds. A search with three times the starts and no symmetry changed one of 13 cases drawn at random, none of them an interstitial, by over 0.01 eV. That was Ni in TiN, by 0.06, which can leave its site in several directions. A metal's expansion is an estimate, corrected by the finer mesh's stress and a guessed stiffness, and can differ by 0.05 Å from its relaxed structure's.", "doubts": ["Some of these results are doubtful; see the notes after them."], "segregation_energy_on_the_site_nearest_the_fault's_middle_eV": {"r2SCAN": 0.056, "PBEsol": 0.053, "RPBE": 0.035}, "agreement": "The methods agree on the sign. They span 0.021, or 44% of their mean size.", "lowest_site_near_the_fault": {"height_ang": -5.91, "segregation_energy_eV": {"r2SCAN": 0.008, "PBEsol": 0.031, "RPBE": 0.026}}, "sites": [{"height_ang": -1.25, "segregation_energy_eV": {"r2SCAN": 0.056, "PBEsol": 0.053, "RPBE": 0.035}, "r2SCAN": {"without_the_guest": {"neighbours_ang": "4 Nb at 2.861, 2 Nb at 2.868, 2 Nb at 2.882, 2 Nb at 3.304, 2 Nb at 3.310", "bader_charge_e": -0.02}, "neighbours_ang": "1 Nb at 2.629, 1 Nb at 2.634, 2 Nb at 2.676, 1 Nb at 2.827, 1 Nb at 2.833, 2 Nb at 2.865, 2 Nb at 3.202, 2 Nb at 3.338", "move_off_the_site_ang": 0.2, "bader_charge_e": -0.98, "moment_muB": 1.37, "segregation_on_the_coarser_mesh_eV": 0.044}}, {"height_ang": -3.6, "segregation_energy_eV": {"r2SCAN": 0.117, "PBEsol": 0.173, "RPBE": 0.148}, "r2SCAN": {"without_the_guest": {"neighbours_ang": "2 Nb at 2.846, 4 Nb at 2.861, 2 Nb at 2.868, 2 Nb at 3.291, 2 Nb at 3.304, 2 Nb at 3.310", "bader_charge_e": 0.02}, "neighbours_ang": "2 Nb at 2.772, 2 Nb at 2.792, 2 Nb at 2.804, 2 Nb at 2.808, 2 Nb at 3.282, 1 Nb at 3.295, 1 Nb at 3.302, 2 Nb at 3.313", "move_off_the_site_ang": 0.01, "bader_charge_e": -0.84, "moment_muB": 1.52, "segregation_on_the_coarser_mesh_eV": 0.123}}, {"height_ang": -5.91, "segregation_energy_eV": {"r2SCAN": 0.008, "PBEsol": 0.031, "RPBE": 0.026}, "r2SCAN": {"without_the_guest": {"neighbours_ang": "2 Nb at 2.846, 6 Nb at 2.862, 2 Nb at 3.291, 4 Nb at 3.305", "bader_charge_e": 0.01}, "neighbours_ang": "2 Nb at 2.779, 4 Nb at 2.790, 2 Nb at 2.800, 1 Nb at 3.282, 1 Nb at 3.287, 2 Nb at 3.300, 2 Nb at 3.308", "move_off_the_site_ang": 0.0, "bader_charge_e": -0.89, "moment_muB": 1.46, "segregation_on_the_coarser_mesh_eV": 0.019}}, {"height_ang": -8.25, "segregation_energy_eV": {"r2SCAN": 0.002}, "r2SCAN": {"without_the_guest": {"neighbours_ang": "8 Nb at 2.862, 6 Nb at 3.305", "bader_charge_e": 0.0}, "neighbours_ang": "1 Nb at 2.783, 4 Nb at 2.790, 3 Nb at 2.794, 4 Nb at 3.299, 2 Nb at 3.305", "move_off_the_site_ang": 0.0, "bader_charge_e": -0.9, "moment_muB": 1.45, "segregation_on_the_coarser_mesh_eV": 0.006}}, {"height_ang": -10.59, "role": "the reference", "stands_at_eV": 0.0, "r2SCAN": {"without_the_guest": {"neighbours_ang": "8 Nb at 2.861, 6 Nb at 3.304", "bader_charge_e": 0.0}, "neighbours_ang": "4 Nb at 2.785, 4 Nb at 2.795, 4 Nb at 3.298, 2 Nb at 3.307", "move_off_the_site_ang": 0.0, "bader_charge_e": -0.9, "moment_muB": 1.44}}], "change_in_the_fault's_energy_for_each_percent_of_those_sites_mJ_per_m2": {"about": "It's an estimate for dilute guests spread at random, with no segregation. One part sums the energies on the 6 atomic planes of Nb nearest the fault, and is uncertain by about 0.6, from the reference alone. The other is from the fault's own stress, as each per cent changes the lattice by −0.131%, taken as alike along all axes.", "r2SCAN": 5.0, "its_parts": {"from_the_sites": 7.5, "from_the_lattice": -2.5}}, "relaxation_volume_at_the_reference_from_the_cell's_pressure_r2SCAN_ang3": -7.1, "clean_fault_r2SCAN": {"energy_mJ_per_m2": 670, "expansion_along_the_normal_ang": 0.15, "volume_for_each_site_ang3": 18.16}, "perfect_crystal_r2SCAN": {"space_group": "Im-3m (229)", "unstrained_cell_to_which_the_indices_refer": {"a_ang": 3.304, "b_ang": 3.304, "c_ang": 3.304, "alpha": 90.0, "beta": 90.0, "gamma": 90.0}, "bulk_modulus_at_fixed_shape_and_sites_GPa": 174}, "structures_r2SCAN": {"about": "The atoms are those nearest the guest, in Å from it, with z along the fault's normal.", "cell_ang": [[7.629, -5.395, 0.0], [1.907, 10.79, 0.0], [-1.431, 0.0, 21.181]], "at_a_height_of_-1.25_ang": ["Co 0.000 0.000 0.000", "Nb 0.862 -2.476 0.192", "Nb -0.865 2.481 0.193", "Nb -0.969 -1.307 -2.124", "Nb 0.962 1.309 -2.128", "Nb 2.824 0.011 0.140", "Nb -2.830 -0.019 0.139", "Nb 1.345 0.025 2.528", "Nb -1.353 -0.026 2.526", "Nb -1.917 1.363 -2.173", "Nb 1.920 -1.366 -2.170", "Nb 1.930 2.713 0.224", "Nb -1.944 -2.707 0.225", "Nb 0.446 2.780 2.709", "Nb -0.459 -2.792 2.706", "Nb 2.370 -2.720 2.623", "Nb -2.380 2.735 2.626", "Nb 0.000 -0.001 -4.486", "Nb -0.034 -4.021 -2.118", "Nb 0.015 4.028 -2.124", "Nb 3.832 1.345 -2.118", "Nb -3.849 -1.339 -2.114", "Nb -3.812 2.692 0.171", "Nb -4.236 -0.006 2.656", "Nb 3.325 2.690 2.727", "Nb -3.339 -2.682 2.723", "Nb 0.482 -1.346 4.964", "Nb -0.496 1.346 4.965", "Nb 0.922 -2.683 -4.455", "Nb -0.928 2.682 -4.462"], "at_the_reference": ["Co 0.000 0.000 0.000", "Nb 0.932 1.317 -2.269", "Nb -0.932 -1.317 2.269", "Nb 0.935 1.316 2.271", "Nb -0.935 -1.316 -2.271", "Nb -0.930 2.635 0.000", "Nb 0.930 -2.635 0.000", "Nb 2.796 -0.001 -0.002", "Nb -2.796 0.001 0.002", "Nb -1.909 1.351 2.323", "Nb 1.909 -1.351 -2.323", "Nb -1.910 1.351 -2.326", "Nb 1.910 -1.351 2.326", "Nb 1.911 2.700 0.000", "Nb -1.911 -2.700 0.000", "Nb 0.000 0.001 -4.654", "Nb 0.000 -0.001 4.654", "Nb -0.003 4.042 2.318", "Nb 0.003 -4.042 -2.318", "Nb -0.002 4.042 -2.319", "Nb 0.002 -4.042 2.319", "Nb 3.813 1.345 2.318", "Nb -3.813 -1.345 -2.318", "Nb 3.815 1.346 -2.317", "Nb -3.815 -1.346 2.317", "Nb 3.815 -2.697 0.000"]}, "notes_on_the_results": {"doubts": ["In PBEsol the largest moments at the main sites are 0, 0, 0 and 0 μB, unlike r²SCAN's, so its energies are of another magnetic state.", "In RPBE the largest moments at the main sites are 0, 0, 0.73 and 0.39 μB, unlike r²SCAN's, so its energies are of another magnetic state."]}, "run_times": ["r²SCAN relaxation of the perfect crystal, in the DFT code (1 atoms): 10 s on 8 vCPUs (AMD EPYC).", "r²SCAN single points of the perfect crystal, in the DFT code (9 atoms): 92 s on 8 vCPUs (AMD EPYC).", "r²SCAN relaxations and single points along a slip, in the DFT code (9 atoms): 544 s on 16 vCPUs (AMD EPYC).", "a search of a guest's sites and forms on the learned potential PET-MAD (108 atoms): 31 s on 16 vCPUs (Intel Xeon).", "r²SCAN runs of the wide cell without a guest, in the DFT code, 2 runs (108 atoms): 266 to 439 s each on 16 vCPUs (AMD EPYC).", "r²SCAN relaxation and single point of a guest at one site, in the DFT code, 5 runs (108 atoms): 85 to 123 s each on one H100.", "PBEsol search for the perfect crystal's volume, in the DFT code (1 atoms): 4 s on 8 vCPUs (AMD EPYC).", "PBEsol single points on r²SCAN's structures, in the DFT code (108 atoms): 967 s on 16 vCPUs (Intel Xeon 6975P-C).", "PBEsol single points on r²SCAN's structures, in the DFT code, 3 runs (108 atoms): 32 to 39 s each on one H100.", "RPBE search for the perfect crystal's volume, in the DFT code (1 atoms): 4 s on 8 vCPUs (AMD EPYC).", "RPBE single points on r²SCAN's structures, in the DFT code (108 atoms): 1,983 s on 16 vCPUs (AMD EPYC 9755).", "RPBE single points on r²SCAN's structures, in the DFT code, 3 runs (108 atoms): 41 to 54 s each on one H100."]}